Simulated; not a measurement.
{"formula": "TeS2", "space_group": "C2", "property": "dielectric response", "method": {"name": "r²SCAN perturbation theory for the field, and r²SCAN+rVV10 finite displacements for the vibrations, at 0 K", "program": "dft", "known_error": "In our tests against measurements, in r²SCAN, electronic permittivities of main-group and closed-shell compounds were typically 4% too high (65 crystals), and static ones under 20 were 4% off (85, mostly measured at room temperature)."}, "notes": ["In our tests on crystals that have gaps under 1.5 eV and no Pb or Bi, the electronic permittivity was up to 40% off.", "The indices and the reflectance, at normal incidence, hold well below the gap and above the vibrations, and the polarisability is by Clausius and Mossotti's relation. A single permittivity is a mean over directions, and the single index and the reflectance follow from the mean electronic permittivity. The principal indices are listed lowest first, and the birefringence is their spread.", "Tensors have x along a and y in the plane of a and b, and a Born tensor is that of the atom at its site's listed position, with a row for each direction of the field.", "The listed frequencies are harmonic, at Γ and transverse, with each degenerate set given once. Stability away from Γ wasn't calculated.", "The static permittivity is for a cell that keeps its shape, so it leaves out any part from a piezoelectric strain.", "The values leave out spin–orbit coupling.", "The remaining notes are on the crystal's structure and ground state.", "The gap in r²SCAN+rVV10 is typically 20 to 30% too narrow, by our tests."], "values": {"static_permittivity": 10.9, "electronic_permittivity": 8.96, "ionic_permittivity": 1.93, "refractive_index": 2.99, "principal_refractive_indices": [2.53, 2.944, 3.436], "birefringence": 0.907, "reflectance_below_the_gap": 0.249, "electronic_polarisability_Å3_per_formula_unit": 14.0, "static_permittivity_tensor": [[6.53, 0, 0.14], [0, 12.3, 0], [0.14, 0, 13.9]], "electronic_permittivity_tensor": [[6.41, 0, 0.28], [0, 8.67, 0], [0.28, 0, 11.8]], "born_charges_e": [{"site": "Te", "mean": 1.38, "tensor": [[-0.19, 0, -0.35], [0, 2.69, 0], [-1.31, 0, 1.63]]}, {"site": "S", "mean": -0.69, "tensor": [[0.1, -0.26, 0.17], [0.08, -1.35, 0.26], [0.65, 0.13, -0.82]]}], "infrared_active_frequencies_cm-1": [130, 164, 201, 264, 314, 413], "permittivity_that_each_adds": [0.48, 1.16, 0.12, 0.14, 0.03, 0.01], "other_optical_frequencies_cm-1": [], "highest_polar_longitudinal_frequency_cm-1": 413}, "structure": {"cell": {"a": 7.885, "b": 4.171, "c": 4.919, "beta": 89.94}, "sites": [["Te", "2a", 0, 0, 0], ["S", "4c", 0.097, 0.6262, 0.6438]], "relaxed_in": "r²SCAN+rVV10", "starting_structure": "a guess, made by putting other elements into another crystal's structure, and relaxing or resizing it with learned potentials"}, "ground_state": {"method": "r²SCAN+rVV10", "program": "dft", "energy_above_hull_meV_per_atom": 52, "magnetic_order": "none"}, "notes_on_the_results": {"notes": ["Of the 1.93 that the ions add to the mean permittivity, 1.16 comes from the vibration at 164 cm⁻¹ (kinetic energy 71% S and 29% Te) and 0.48 from that at 130 cm⁻¹ (71% S and 29% Te). The polar vibrations' mean frequency, weighted by what each adds and taken over inverse squares, is 159 cm⁻¹.", "The lowest optical vibration's kinetic energy is 71% S and 29% Te, and the highest one's 100% S."]}, "run_times": {"this_property": ["r²SCAN+rVV10 finite-difference Γ-point phonons with their ground state (3 atoms, 200 k-points): 18 s on 16 vCPUs (AMD EPYC).", "r²SCAN DFPT permittivity and Born charges with their ground state (3 atoms, 200 k-points, 900-point k-mesh for the density and further k-points of its own for the field's response): 61 s on 4 vCPUs (AMD EPYC).", "Together these used 8.9 vCPU-minutes."]}}